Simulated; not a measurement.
{"formula": "CuCoSe4", "space_group": "P2_1/c", "property": "magnetic ground state among collinear orders", "method": {"name": "r²SCAN", "program": "dft", "known_error": "On metals of V to Ni other than oxides and halides in our tests, it told rightly whether a magnet has a net moment or is an antiferromagnet in 82 of 96, made strong magnets' net moments 14% too large on average, and gave moments to 13 of 22 that have no magnetic order. Its competing phases and elements may have used any of our builds. Put on one zero, their energies agreed within 0.13 meV per atom in nine of ten, but about one magnetic run in fifty ended in another state."}, "notes": ["The moments are spins alone, and a site's is that within a sphere whose radius is about 0.4 of its atom's shortest bond.", "A label such as Se1 counts that element's sites, in the structure's order.", "The polarisation is averaged over about 0.1 eV.", "Moments that are too large can reverse the polarisation's sign, as they do in iron.", "In our tests r²SCAN made most magnetic metals' net moments too large, a few by over half. A weak moment can be several times too large, and even a large one may not be real.", "Without a U, r²SCAN can turn an insulating sulfide or selenide with moments into a metal, as r²SCAN did GaV₄S₈ in our tests, though most such metals had no gap in HSE06 either."], "caution": "Some of these results are doubtful; see the notes after them.", "structure": {"cell": {"a": 6.083, "b": 5.94, "c": 5.953, "beta": 91.32}, "sites": [["Cu", "2a", 0, 0, 0], ["Co", "2d", 0.5, 0, 0.5], ["Se", "4e", 0.1238, 0.1072, 0.3906], ["Se", "4e", 0.3983, 0.6257, 0.374]], "relaxed_in": "r²SCAN", "starting_structure": "a guess, made by putting other elements into another crystal's structure, and relaxing or resizing it with learned potentials"}, "values": {"magnetic_order": "ferromagnetic", "kind_of_order_is_decided_in_this_method": true, "net_moment_μB_per_formula_unit": 0.36, "magnetisation_T": 0.039, "site_moments_μB": {"Cu": -0.1, "Co": 0.76, "Se1": -0.04, "Se2": -0.05}, "spin_polarisation_at_fermi_level_percent": 62, "list_of_orders": [{"order": "parallel spins", "energy_meV_per_magnetic_atom": 0}, {"order": "spins opposed in 1/4 of the Co–Co pairs at 4.20 Å, half at 5.95 Å and none at 6.08 Å", "energy_meV_per_magnetic_atom": 11.5}, {"order": "spins opposed in half of the Co–Co pairs at 4.20 Å, half at 5.95 Å and none at 6.08 Å", "energy_meV_per_magnetic_atom": 17.4}, {"order": "spins opposed in half of the Co–Co pairs at 4.20 Å, all at 5.95 Å and none at 6.08 Å", "energy_meV_per_magnetic_atom": 18.3}, {"order": "spins opposed in all of the Co–Co pairs at 4.20 Å, none at 5.95 Å and none at 6.08 Å", "energy_meV_per_magnetic_atom": 22}]}, "ground_state": {"method": "r²SCAN", "program": "dft", "energy_above_hull_meV_per_atom": 18}, "notes_on_the_results": {"notes": ["By their coarse meshes of k-points, the list's energies can be several meV off.", "This is the lowest state found from 17 collinear starts. The list's distances and energies, per Co, are from rougher runs with fewer k-points, on the structure relaxed from parallel spins. With the two compared states relaxed and with the full k-points, the best other state of short period (spins opposed in half of the pairs at 4.20 Å, all at 5.95 Å and none at 6.08 Å) lies 16.6 meV per Co higher. An order that turns over less often, as with two layers up and two down, or unevenly, as with one spin in four, lies closer to parallel spins, at +11.3 meV per Co with the full k-points, but isn't counted as the best other state. At least one more order whose period is longer than the shortest in its direction lies closer too, and isn't counted either. The list leaves out further states, from +39 up."]}}